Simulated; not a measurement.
{"material": "Fd-3m LuIr₂(110) on Pnma CaTiO₃(100)", "family": "metals on semiconductors and insulators", "design": {"substrate": "CaTiO3", "film": "LuIr2", "fit": 1}, "method": "One abrupt interface between two stoichiometric slabs in vacuum, at 0 K, with the film strained to the substrate. Each crystal was relaxed beforehand in r²SCAN+rVV10 in VASP. The learned potential PET-MAD ranked its faces and endings, and with D3 chose the arrangement, and but for a ferromagnet set the film's thinning and inner displacements and each slab's far face, which DFT holds as they are. r²SCAN+rVV10 in our DFT code (PAW, 480 eV, dipole correction) relaxed up to 6 Å on each side of the interface, and the same atoms of each slab alone, for up to three pairs of endings. The values are those of the pair with the highest work of separation less what its two cuts cost in the potential. Band edges are those of the unstrained bulk crystals in HSE06, plus any spin–orbit shift from r²SCAN in VASP, lined up by the atoms' potentials in each slab's middle, and followed to the interface along any field there.", "check_against_measurements": {"summary": "The barriers were compared with published measurements on 249 pairs, whatever face was measured and with a pair's two barriers related by its measured gap, and were 0.45 eV off for electrons and 0.53 for holes (root mean square), with the largest misses on wide gaps. Their differences between two substrates under one metal beat predicting none, though for electrons only narrowly without the gaps of over 5 eV, but those between two metals on one substrate didn't: they were 0.44 eV off against 0.38, though 70% of those measured at 0.2 eV or more had the right sign. The works were compared with those of 62 pairs, mostly from liquid drops on ceramics or glass and then raised by 28% (the median by which the solid metals' calculated surface energies exceed their liquids' measured surface tensions), and were 0.76 J/m² too high on average, most of all on nitrides, SiC and diamond, and their differences were worse than predicting none (1.04 against 0.54 J/m²). The dipole is unchecked. Where two metals' barriers were calculated to differ by 0.65 eV or more, the measured difference was typically a third of that, so a ranking of metals is the calculation's, and may not hold in real contacts. The 25 electron barriers that were calculated at 0.6 eV or less, with 1.5 eV or more for holes, were 0.5 eV too low on average. About a fifth of the library was added after this comparison: most of its magnets, ordered alloys and semimetals, every crystal of over 24 atoms, and those with Pr, Nd or a noble gas. Eleven electron barriers with those metals, seven of them Cr's, were then 0.77 eV off, or 0.43 without Cr on BN, which was 2.2 eV too low. Three more were stopped unfinished.", "properties": {"electron barrier": {"bar": "missed, with an error in a change of substrate of 0.63 eV, against a bar of 0.40 and 1.31 for predicting no change", "least_change_taken_as_resolved": "0.65 eV"}, "hole barrier": {"bar": "missed, with an error in a change of substrate of 0.80 eV, against a bar of 0.40 and 1.71 for predicting no change", "least_change_taken_as_resolved": "0.8 eV"}}, "failed": {"a barrier's change between two metals on one substrate": "an error of 0.44 eV, against a bar of 0.40 and 0.38 for predicting no change", "work of separation": "an error in a change of 1.04 J/m², against a bar of 0.45 and 0.54 for predicting no change"}}, "warnings": ["The 4f electrons of Lu are held in the core, as for a trivalent atom.", "Nothing tests whether the two crystals would react, or whether this interface could be grown. Other faces, endings or oxygen contents can give very different values."], "caution": "Some of these results are doubtful; see the notes after them.", "substrate": {"formula": "CaTiO3", "space_group": "Pnma", "lattice_lengths_A": [5.444, 7.62, 5.363], "face": "(100)", "cells_in_the_ending": 1, "outer_planes_before_relaxing": "O₂, CaTi₂O at 1.1 Å, CaO at 1.3 Å, O₂ at 2.3 Å", "hse06_gap_eV": 3.93, "spin_orbit_coupling_included": false, "bare_ionisation_energy_eV": 7.64, "bare_electron_affinity_eV": 3.71}, "film": {"formula": "LuIr2", "space_group": "Fd-3m", "lattice_lengths_A": [7.431, 7.431, 7.431], "face": "(110)", "cells_in_the_ending": 1, "outer_planes_before_relaxing": "Lu₂Ir₂, Ir₂ at 1.3 Å, Lu₂Ir₂ at 2.6 Å", "bare_work_function_eV": 3.82}, "fit": "1 cell of LuIr₂(110) on 1 of CaTiO₃(100), with [1-10] along [001], in 40.9 Å² and 100 atoms; the film is strained by +2.5% and +2.1% in the plane and −1.8% along its normal", "values": {"electron_barrier_eV": 0.33, "hole_barrier_eV": 3.59, "work_of_separation_J_per_m2": 2.78, "shortest_distance_across_A": 2.06, "interface_dipole_eV": -0.23}, "standard_errors": {"electron_barrier_eV": 0.2, "hole_barrier_eV": 0.2}, "definitions": {"electron_barrier_eV": "The substrate's conduction edge less the Fermi level.", "hole_barrier_eV": "The Fermi level less the substrate's valence edge.", "work_of_separation_J_per_m2": "The energy to part the interface into two relaxed slabs, with the film still strained.", "shortest_distance_across_A": "The shortest distance between an atom of the substrate and one of the film.", "interface_dipole_eV": "How far joining raises the film's levels against the substrate's, from where a common vacuum level puts them.", "standard_errors": "Rough allowances for tied endings, a field in a slab or charge in r²SCAN's bands. They aren't statistical, and leave out the method's own error."}, "search": ["the learned potential PET-MAD, with D3's dispersion, relaxed 30 placings of 3 pairs of endings, and has a work of separation of 2.41 J/m² for this one", "CaTiO₃ ends, before relaxing and in one cell of its face, in O₂, CaTi₂O at 1.1 Å, CaO at 1.3 Å, O₂ at 2.3 Å", "LuIr₂ ends, before relaxing and in one cell of its face, in Lu₂Ir₂, Ir₂ at 1.3 Å, Lu₂Ir₂ at 2.6 Å"], "other_endings": ["in the same DFT with LuIr₂ ending in Ir, Lu₂Ir₂ at 1.3 Å, Ir₂ at 2.6 Å, which ranks 0.53 J/m² behind: electron barrier 0.25 eV, hole barrier 3.67 eV, dipole +0.40 eV and work of separation 2.20 J/m²", "in the same DFT with LuIr₂ ending in Ir₂, Lu₂Ir₂ at 1.3 Å, Ir₂ at 2.6 Å, which ranks 0.82 J/m² behind: electron barrier 0.38 eV, hole barrier 3.55 eV, dipole +0.53 eV and work of separation 1.96 J/m²"], "bonding": "shortest distance across 2.06 Å (Lu–O, the film's atom first); contacts within 1.17 times their covalent radii and 0.7 Å of both atoms' shortest: Lu–O 12.2 per nm² at 2.06–2.28 Å, Ir–Ti 4.9 per nm² at 2.69–2.74 Å, Ir–Ca 4.9 per nm² at 3.27–3.34 Å", "structure": {"cell_A": [[5.363, 0.0, 0.0], [0.0, 7.62, 0.0], [0.0, 0.0, 44.8]], "symbols": "O O Ca O Ti Ti O Ca O O O O Ca O Ti Ti O Ca O O O O Ca O Ti Ti O Ca O O O O Ca O Ti Ti O Ca O O O O Ca O Ti Ti O Ca O O O O Ca O Ti Ti O Ca O O O O Ca O Ti Ti O Ca O O Ir Ir Lu Lu Ir Ir Ir Ir Lu Lu Ir Ir Ir Ir Lu Lu Ir Ir Ir Ir Lu Lu Ir Ir Ir Ir Lu Lu Ir Ir", "substrate_atoms": 70, "positions_from_the_learned_potential_A": [[3.66, 3.72, 6.76], [3.66, 0.1, 6.76], [2.69, 5.72, 7.52], [0.37, 1.91, 7.42], [5.13, 0.08, 7.71], [5.13, 3.74, 7.71], [5.29, 5.72, 7.64], [2.59, 1.91, 7.84], [1.65, 4.03, 8.78], [1.65, 7.4, 8.78], [4.33, 3.55, 9.33], [4.33, 0.26, 9.33], [0.03, 5.72, 10.17], [2.29, 1.91, 10.31], [2.6, 7.62, 10.37], [2.6, 3.82, 10.37], [3.08, 5.72, 10.47], [5.28, 1.91, 10.7], [1.12, 4.12, 11.54], [1.12, 7.31, 11.54], [3.8, 3.51, 11.98], [3.8, 0.3, 11.98], [2.64, 5.72, 12.9], [0.41, 1.9, 13.03], [0.0, 0.0, 13.13], [0.0, 3.81, 13.13], [4.95, 5.72, 13.22], [2.73, 1.9, 13.35], [1.56, 4.11, 14.27], [1.56, 7.32, 14.27], [4.24, 3.51, 14.71], [4.24, 0.3, 14.71], [0.04, 5.72, 15.62], [2.27, 1.9, 15.75], [2.68, 0.0, 15.85], [2.68, 3.81, 15.85], [3.09, 5.72, 15.95], [5.32, 1.9, 16.07], [1.12, 4.11, 16.99], [1.12, 7.32, 16.99], [3.8, 3.51, 17.43], [3.8, 0.3, 17.43], [2.64, 5.72, 18.34], [0.41, 1.9, 18.47], [0.0, 0.0, 18.57], [0.0, 3.81, 18.57], [4.95, 5.72, 18.67], [2.73, 1.9, 18.79], [1.59, 4.08, 19.71], [1.53, 7.35, 19.78], [4.28, 3.52, 20.17], [4.22, 0.31, 20.17], [0.04, 5.62, 21.03], [2.34, 1.89, 21.33], [2.74, 7.6, 21.27], [2.63, 3.87, 21.31], [3.1, 5.73, 21.35], [0.0, 1.97, 21.4], [1.18, 4.06, 22.39], [1.01, 7.09, 22.53], [3.82, 3.75, 23.03], [3.72, 0.22, 22.93], [2.61, 5.73, 23.78], [0.37, 1.82, 23.69], [0.02, 0.03, 23.98], [5.18, 3.49, 24.37], [4.27, 6.66, 25.19], [2.58, 2.02, 23.85], [1.19, 4.53, 25.06], [1.48, 7.3, 25.19], [0.3, 0.86, 38.04], [2.97, 5.13, 38.04], [0.28, 5.78, 37.07], [2.97, 0.19, 37.07], [4.3, 2.99, 36.83], [1.63, 2.99, 36.82], [2.96, 4.87, 35.55], [0.28, 1.11, 35.55], [2.96, 2.04, 34.33], [0.28, 3.94, 34.33], [1.62, 6.8, 34.29], [4.3, 6.8, 34.29], [0.28, 1.09, 32.99], [2.96, 4.9, 32.99], [0.28, 5.86, 31.7], [2.96, 0.12, 31.7], [4.3, 2.99, 31.7], [1.62, 2.99, 31.7], [2.92, 4.91, 30.38], [0.3, 1.06, 30.4], [2.92, 2.06, 29.19], [0.27, 3.94, 29.19], [1.64, 6.82, 29.04], [4.33, 6.78, 29.12], [0.22, 1.22, 27.87], [3.06, 4.8, 27.82], [0.35, 5.84, 26.58], [3.0, 0.14, 26.65], [4.14, 2.92, 26.47], [1.46, 3.03, 26.73]], "relaxed_positions_A": [[3.66, 3.72, 6.76], [3.66, 0.1, 6.76], [2.69, 5.72, 7.52], [0.37, 1.91, 7.42], [5.13, 0.08, 7.71], [5.13, 3.74, 7.71], [5.29, 5.72, 7.64], [2.59, 1.91, 7.84], [1.65, 4.03, 8.78], [1.65, 7.4, 8.78], [4.33, 3.55, 9.33], [4.33, 0.26, 9.33], [0.03, 5.72, 10.17], [2.29, 1.91, 10.31], [2.6, 7.62, 10.37], [2.6, 3.82, 10.37], [3.08, 5.72, 10.47], [5.28, 1.91, 10.7], [1.12, 4.12, 11.54], [1.12, 7.31, 11.54], [3.8, 3.51, 11.98], [3.8, 0.3, 11.98], [2.64, 5.72, 12.9], [0.41, 1.9, 13.03], [0.0, 0.0, 13.13], [0.0, 3.81, 13.13], [4.95, 5.72, 13.22], [2.73, 1.9, 13.35], [1.56, 4.11, 14.27], [1.56, 7.32, 14.27], [4.24, 3.51, 14.71], [4.24, 0.3, 14.71], [0.04, 5.72, 15.62], [2.27, 1.9, 15.75], [2.68, 0.0, 15.85], [2.68, 3.81, 15.85], [3.09, 5.72, 15.95], [5.32, 1.9, 16.07], [1.12, 4.11, 16.99], [1.12, 7.32, 16.99], [3.8, 3.51, 17.43], [3.8, 0.3, 17.43], [2.64, 5.72, 18.34], [0.41, 1.9, 18.47], [0.0, 0.0, 18.57], [0.0, 3.81, 18.57], [4.95, 5.72, 18.67], [2.73, 1.9, 18.79], [1.53, 4.09, 19.78], [1.57, 7.31, 19.7], [4.24, 3.48, 20.13], [4.25, 0.32, 20.11], [0.09, 5.62, 21.11], [2.31, 1.88, 21.28], [2.71, 7.57, 21.23], [2.72, 3.83, 21.33], [3.15, 5.69, 21.34], [-0.02, 1.92, 21.43], [1.34, 4.08, 22.65], [1.19, 7.22, 22.41], [3.95, 3.52, 22.85], [3.85, 0.19, 22.78], [2.73, 5.77, 23.86], [0.39, 1.84, 23.77], [0.04, 0.04, 23.91], [5.36, 3.75, 24.16], [4.19, 7.61, 25.37], [2.67, 1.91, 23.82], [-0.23, 5.6, 24.19], [1.49, 7.33, 25.17], [0.11, 1.24, 37.96], [2.79, 5.51, 37.96], [0.1, 6.16, 37.0], [2.78, 0.58, 37.0], [4.12, 3.37, 36.75], [1.44, 3.37, 36.75], [2.77, 5.26, 35.48], [0.09, 1.49, 35.48], [2.77, 2.42, 34.26], [0.09, 4.32, 34.26], [1.43, 7.18, 34.21], [4.12, 7.18, 34.21], [0.09, 1.47, 32.92], [2.77, 5.28, 32.91], [0.09, 6.25, 31.62], [2.77, 0.5, 31.62], [4.11, 3.37, 31.62], [1.43, 3.37, 31.62], [2.76, 5.24, 30.27], [0.09, 1.47, 30.34], [2.76, 2.44, 29.14], [0.09, 4.32, 29.07], [1.38, 7.14, 29.03], [4.12, 7.17, 29.02], [0.09, 1.65, 27.83], [2.77, 5.19, 27.71], [0.05, 6.12, 26.39], [2.7, 0.5, 26.71], [4.07, 3.35, 26.48], [1.44, 3.39, 26.46]], "largest_force_eV_per_A": 0.036}, "notes_on_the_results": {"known_limit": "The crystals have begun to react or mix, which the values include, where atoms have lost at least half of their shortest bonds to their own crystal and are bonded to the other: 1 O of CaTiO₃ (from Ti to Lu). Against measurements of liquid metals on crystals with a gap, this method's works of separation did worse than predicting no change. They are those of ideal, clean faces, and can be many times the measured ones, above all on diamond, SiC and nitrides. Where our DFT code holds a lanthanide's 4f shell in the core, it uses pslibrary's PAW files with an added f projector. That projector was set by agreement with VASP, so a repeat in VASP isn't wholly independent. Where a line on other endings gives only their values, their warnings weren't printed. Such an ending may have a field, charge in its bands, next to no gap or rearranged atoms, as about half of those in a test of junctions did.", "warnings": ["The Fermi level has reached r²SCAN's own conduction band, whose carriers hold it back, so the barriers are less sure. The edges are read just behind the relaxed atoms.", "The interface has rearranged, moving an atom of O in CaTiO₃ by 2.5 Å. The work includes that, and another search could end elsewhere."]}, "run_times": ["structure search with the learned potential PET-MAD and D3 (100 atoms): 236 s on 16 vCPUs (AMD EPYC).", "r²SCAN+rVV10 potentials and edges of a bulk crystal in our DFT code (20 atoms): 10 s on 16 vCPUs (AMD EPYC).", "HSE06 band edges of a bulk crystal in our DFT code (20 atoms): 12 s on 60 vCPUs (AMD EPYC).", "r²SCAN+rVV10 relaxation of a slab in our DFT code, 6 runs (30 to 100 atoms): 84 to 1,863 s each on 16 vCPUs (AMD EPYC, Intel Xeon).", "r²SCAN+rVV10 single point of a slab in our DFT code, 6 runs (30 to 100 atoms): 98 to 1,273 s each on 16 vCPUs (AMD EPYC, Intel Xeon).", "r²SCAN+rVV10 relaxation of a slab in our DFT code (70 atoms): 71 s on 16 vCPUs (Intel Xeon).", "r²SCAN+rVV10 single point of a slab in our DFT code (70 atoms): 50 s on 16 vCPUs (AMD EPYC)."]}